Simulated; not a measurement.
{"property": "segregation of a dopant, solute or vacancy to a planar fault", "host": "ZnTe", "host_structure": "zinc-blende", "fault": "coherent twin boundary on (1 1 1)", "guest": "In on a site of Zn, at a charge of +1", "series": ["Guests on sites of Zn at the coherent twin boundary on (1 1 1) in zinc-blende ZnTe"], "definition": "A segregation energy is that of the cell with the guest at a site, less that with it at the reference, 8.4 Å from the fault's middle. A negative one means that the fault binds the guest. The twin is a rotated one, which keeps the crystal's polarity. The cell has a uniform background of opposite charge, and no free carriers. The record is for this charge alone, which needn't be the stable one. The fault is polar: in r²SCAN an electron's potential energy steps by −0.009 eV across it, as the height rises towards the cation face. So a positive guest lies 0.009 eV higher anywhere above the fault, until free carriers screen the step. Its energies are shifted to count from the crystal on the other side, with the repeated cell's own field taken out. Every method takes r²SCAN's step, so they agree more than they otherwise would.", "method": "r²SCAN, with plane waves and PAW, in a fixed periodic cell of 240 sites, in which the faults lie 18 Å apart and the guest 15.0 Å from its images. The learned potential PET-MAD, which knows no charge, relaxed 20 starts, with the guest or its neighbours pushed off each site. r²SCAN relaxed every atom, from each ideal site, shaken and without symmetry. The plane waves faded out smoothly about a cutoff of 360 eV, with Gaussian smearing of 0.01 eV, and energies are taken to zero width. The k-mesh was 2×2×1, shifted off Γ. The DFT code's search for lower electronic states ran on each final structure, and included magnetic ones. HSE06 and PBEsol repeated the main sites as single points on r²SCAN's structures, at 300 and 300 eV. The structures were scaled by 0.992 for PBEsol, which brings the pure host to that functional's own volume. There is no spin–orbit coupling, and no vibration or temperature. Neighbours are listed out to 3.23 Å, or to 1.22 times the nearest one's distance if that is more.", "known_errors": "No segregation energy has been checked against a measurement. Wider or longer cells moved ten guests' energies by 0.003 eV (3%) on average, and at most by 0.019. A search with about three times the starts, and harder shakes, changed one of 32 cases drawn at random by over 0.01 eV: an interstitial H, by 0.08. None of those guests had a lone pair.", "segregation_energy_on_the_site_nearest_the_fault's_middle_eV": {"r2SCAN": -0.013, "HSE06": -0.009, "PBEsol": -0.015}, "agreement": "A method is within 0.01 of zero, so the sign is unsure. They span 0.006, or 49% of their mean size.", "sites": [{"height_ang": -1.33, "segregation_energy_eV": {"r2SCAN": -0.013, "HSE06": -0.009, "PBEsol": -0.015}, "r2SCAN": {"without_the_guest": {"stacking": "hexagonal", "neighbours_ang": "3 Te at 2.649, 1 Te at 2.657", "bader_charge_e": 0.61}, "neighbours_ang": "4 Te at 2.800", "move_off_the_site_ang": 0.01, "bader_charge_e": 0.84, "gap_on_a_mesh_that_misses_the_band_edges_eV": 1.8}}, {"height_ang": 2.22, "segregation_energy_eV": {"r2SCAN": -0.001, "HSE06": 0.001, "PBEsol": 0.001}, "r2SCAN": {"without_the_guest": {"stacking": "cubic", "neighbours_ang": "4 Te at 2.648", "bader_charge_e": 0.61}, "neighbours_ang": "4 Te at 2.796", "move_off_the_site_ang": 0.01, "bader_charge_e": 0.85, "gap_on_a_mesh_that_misses_the_band_edges_eV": 1.76}}, {"height_ang": -4.86, "segregation_energy_eV": {"r2SCAN": 0.001}, "r2SCAN": {"without_the_guest": {"stacking": "cubic", "neighbours_ang": "4 Te at 2.648", "bader_charge_e": 0.61}, "neighbours_ang": "4 Te at 2.796", "move_off_the_site_ang": 0.01, "bader_charge_e": 0.84, "gap_on_a_mesh_that_misses_the_band_edges_eV": 1.83}}, {"height_ang": 5.74, "segregation_energy_eV": {"r2SCAN": 0.008}, "r2SCAN": {"without_the_guest": {"stacking": "cubic", "neighbours_ang": "4 Te at 2.648", "bader_charge_e": 0.61}, "neighbours_ang": "4 Te at 2.797", "move_off_the_site_ang": 0.01, "bader_charge_e": 0.84, "gap_on_a_mesh_that_misses_the_band_edges_eV": 1.82}}, {"height_ang": -8.39, "role": "the reference", "stands_at_eV": 0.0, "r2SCAN": {"without_the_guest": {"stacking": "cubic", "neighbours_ang": "4 Te at 2.648", "bader_charge_e": 0.61}, "neighbours_ang": "4 Te at 2.797", "move_off_the_site_ang": 0.01, "bader_charge_e": 0.84, "gap_on_a_mesh_that_misses_the_band_edges_eV": 1.82}}], "clean_fault_r2SCAN": {"energy_mJ_per_m2": 10.8, "expansion_along_the_normal_ang": 0.017, "volume_for_each_site_ang3": 28.6}, "perfect_crystal_r2SCAN": {"space_group": "F-43m (216)", "unstrained_cell_to_which_the_indices_refer": {"a_ang": 6.114, "b_ang": 6.114, "c_ang": 6.114, "alpha": 90.0, "beta": 90.0, "gamma": 90.0}, "bulk_modulus_at_fixed_shape_and_sites_GPa": 50, "unstrained_gap_eV": 1.8}, "structures_r2SCAN": {"about": "The atoms are those nearest the guest, in Å from it, with z along the fault's normal.", "cell_ang": [[12.97, -7.488, 0.0], [0.0, 14.977, 0.0], [0.0, 0.0, 35.335]], "at_a_height_of_-1.33_ang": ["In 0.000 0.000 0.000", "Te 2.281 1.318 -0.945", "Te -0.001 -2.635 -0.945", "Te -2.282 1.317 -0.944", "Te -0.001 0.000 2.802", "Zn 2.218 -3.787 0.022", "Zn 4.389 -0.027 0.022", "Zn 2.171 3.816 0.022", "Zn -2.219 -3.789 0.023", "Zn -4.391 -0.027 0.022", "Zn -2.172 3.816 0.023", "Zn 2.222 1.283 3.584", "Zn -2.169 1.253 -3.627", "Zn 2.169 1.253 -3.628", "Zn 0.000 -2.505 -3.629", "Zn -0.001 -2.568 3.584", "Zn -2.224 1.283 3.584"], "at_the_reference": ["In 0.000 0.000 0.000", "Te 0.000 0.001 2.795", "Te 2.281 1.317 -0.941", "Te 0.000 -2.634 -0.941", "Te -2.281 1.318 -0.940", "Zn 4.389 -0.030 0.021", "Zn -2.221 -3.786 0.021", "Zn 2.221 -3.786 0.021", "Zn -4.389 -0.030 0.021", "Zn 2.169 3.816 0.021", "Zn -2.169 3.818 0.021", "Zn -2.224 -1.283 3.573", "Zn 2.224 -1.284 3.573", "Zn 0.000 2.569 3.574", "Zn -2.170 1.253 -3.623", "Zn 2.170 1.253 -3.625", "Zn 0.000 -2.505 -3.624"]}, "run_times": ["r²SCAN relaxation of the perfect crystal, in the DFT code (2 atoms): 9 s on 8 vCPUs (AMD EPYC).", "r²SCAN relaxation of a fault, with single points of it and of the perfect crystal, in the DFT code, 2 runs (20 to 40 atoms): 104 to 826 s each on 16 vCPUs (Intel Xeon).", "a search of a guest's sites and forms on the learned potential PET-MAD (240 atoms): 95 s on 16 vCPUs (Intel Xeon).", "r²SCAN runs of the wide cell without a guest, in the DFT code, 2 runs (240 atoms): 49 to 395 s each on 16 vCPUs (AMD EPYC).", "r²SCAN relaxation and single point of a guest at one site, in the DFT code, 5 runs (240 atoms): 545 to 2,154 s each on 16 vCPUs (AMD EPYC, Intel Xeon).", "HSE06 single points on r²SCAN's structures, in the DFT code (240 atoms): 118 s on one H100.", "PBEsol search for the perfect crystal's volume, in the DFT code (2 atoms): 5 s on 8 vCPUs (AMD EPYC).", "PBEsol single points on r²SCAN's structures, in the DFT code, 3 runs (240 atoms): 275 to 409 s each on 16 vCPUs (AMD EPYC, Intel Xeon)."]}